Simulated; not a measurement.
{"formula": "MnNbTe2", "space_group": "Cmce", "property": "Bader charges", "method": {"name": "r²SCAN+rVV10, with Bader's analysis of the density", "program": "our DFT code", "known_error": "In our tests on over 100 crystals, our DFT code's and VASP's mean charges of an element differed by 0.01 e in the median, and by about 0.3 e at most, in perchlorates, where our DFT code's match a calculation with all the electrons."}, "notes": ["A Bader charge is not an oxidation state: in a salt it's usually smaller, and in an alloy it also counts how the atoms share the space.", "Our own script averages the atoms' charges, and gives any maximum of the density on a bond between two like atoms of a non-metal or metalloid to those atoms.", "Electrons between the atoms, as in an electride, count as an atom's unless the density has a maximum there.", "The values leave out spin–orbit coupling.", "The remaining notes are on the crystal's structure and ground state.", "r²SCAN+rVV10 can give a metal moments that are too large, or that the real one lacks, and can choose the wrong order."], "caution": "The crystal's structure or ground state is in some doubt; see the notes after the results.", "structure": {"cell": {"a": 8.348, "b": 14.871, "c": 6.372}, "sites": [["Mn", "8f", 0, 0.0685, 0.149], ["Nb", "8d", 0.276, 0, 0], ["Te", "8e", 0.25, 0.1645, 0.25], ["Te", "8f", 0, 0.1052, 0.735]], "relaxed_in": "r²SCAN+rVV10", "starting_structure": "a guess, made by putting other elements into another crystal's structure, and relaxing or resizing it with learned potentials"}, "values": {"mean_charges_e": {"Mn": 0.46, "Nb": 0.91, "Te": -0.68}, "mean_basin_volumes_Å3": {"Mn": 12.6, "Nb": 16.4, "Te": 34.9}}, "ground_state": {"method": "r²SCAN+rVV10", "program": "our DFT code", "energy_above_hull_meV_per_atom": 90, "magnetic_order": "antiferromagnetic", "kind_of_order_is_decided_in_this_method": false}, "notes_on_the_results": {"notes": ["The remaining notes are on the crystal's structure and ground state.", "The crystal's relaxation began in space group P2_1/c with 16 atoms in the primitive cell, and ended within 0.03 Å of the higher symmetry of space group Cmce.", "The magnetic order is undecided, since the lowest states are too close to rank with confidence."]}, "run_times": {"this_property": ["Our DFT code, r²SCAN+rVV10 single point with Bader charges (32 atoms, 120 k-points, spin-polarised): 9.3 min on 16 vCPUs (Intel Xeon)."]}}